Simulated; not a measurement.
{"formula": "Rb6OSe2", "space_group": "P-3m1", "property": "band gap", "method": {"name": "HSE06, without phonons or spin–orbit coupling, but for the values that name the coupling", "program": "dft", "known_error": "In our tests on 150 semiconductors to which it gave 1 to 4 eV, HSE06 missed the measured gap by 0.3 eV on average, and was up to about 1 eV too narrow in ionic ones."}, "values": {"band_gap_eV": 2.68, "gap_type": "direct", "valence_top_at": "Γ", "conduction_bottom_at": "Γ", "least_direct_gap_eV": 2.68, "band_gap_with_spin_orbit_eV": 2.66}, "structure": {"cell": {"a": 7.579, "c": 5.785}, "sites": [["Rb", "6i", 0.1761, 0.8239, 0.2348], ["O", "1a", 0, 0, 0], ["Se", "2d", "1/3", "2/3", 0.747]], "relaxed_in": "r²SCAN+rVV10", "starting_structure": "a guess, made by putting other elements into another crystal's structure, and relaxing or resizing it with learned potentials"}, "ground_state": {"method": "r²SCAN+rVV10", "program": "dft", "energy_above_hull_meV_per_atom": 0, "band_gap_eV": 1.96, "magnetic_order": "none"}, "notes_on_the_results": {"notes": ["The gap with spin–orbit coupling is HSE06's, less the 0.02 eV that the coupling takes from the gap in r²SCAN on this structure."]}, "run_times": {"this_property": ["HSE06 single point with band energies (9 atoms, 36 k-points, bands at 2 k-points): 14 s on 16 vCPUs (Intel Xeon).", "r²SCAN single point, 2 runs (9 atoms): 8 s (36 k-points) and 14 s (175 k-points) on 4 vCPUs (Intel Xeon).", "r²SCAN single point with band energies, 3 runs (9 atoms, 36 k-points): from 7 s (bands at 12 k-points) to 18 s (bands at 54 k-points) on 4 vCPUs (Intel Xeon), summing to 39 s.", "r²SCAN+SOC single point with band energies (9 atoms, 36 k-points, with a search for the band edges over many further k-points): 9 s on 16 vCPUs (Intel Xeon).", "Together these used 10 vCPU-minutes.", "Of these, the runs added for a study of the band edges with spin–orbit coupling (methods run: r²SCAN, r²SCAN+SOC) used 6.5 vCPU-minutes.", "A calculation may also rest on runs that weren't added for it."]}}